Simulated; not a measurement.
{"property": "local vibrational modes of a defect", "host": "4H-SiC", "formula": "SiC", "defect": "P on a site of Si paired with vanadium (V, which isn't a vacancy) on a site of Si", "symbol": "P_Si–V_Si", "charge": "0", "space_group_of_the_host": "P6_3mc", "series": ["Local modes of P on a site of Si paired with another defect, in 4H-SiC", "Local modes of P_Si–V_Si in 4H-SiC, by charge", "Local modes of P_Si–V_Si(0) across hosts"], "method": "Every value is calculated by DFT, and not measured, in the plane-wave PAW program VASP 6.6.1, and is in the meta-GGA r²SCAN unless it's under another method's name. The cell has 96 sites, on the lattice of r²SCAN in our DFT code, with one mean-value k-point, a cutoff of 500 eV and the PAW files C_GW_new, P_GW, Si and V_sv_GW. Each run began with a rough one in PBEsol. The form and spin that it starts from were the lowest at this charge in HSE06, in a search of many sites, shapes and spins in our DFT code, on an earlier build, in which this charge is stable for some Fermi levels. That leaves out states whose carrier spreads into the host's bands. Such a search misses a lower form in about 4% of cases. r²SCAN relaxed that start, and moved the light atom (P#1) by ±0.02 Å along three axes. The other force constants began as the perfect supercell's in r²SCAN, with guessed springs for new bonds. Those that a local mode needs were then calculated, by further moves along it, until at least 95% of it lay along calculated moves. That analysis is by our own code. To compare methods, the screened hybrid HSE06 and the GGAs PBEsol and RPBE were each set to relax the defect in that cell, and to move it there along the highest of those modes, up to three (only the highest of a degenerate set), allowing for a small change in their shape. All keep that one lattice. Each method's own would change its values. There is no dispersion term, spin–orbit coupling, temperature or zero-point expansion of the lattice.", "lab_check": "For modes of heavier atoms, r²SCAN passed a check against 45 measured lines in semiconductors, with none in an oxide. It found no mode for one. Its harmonic values of the rest were 2.0% off on average and 9% at worst, and its changes between defects in one host were 8% off, with the right sign in 269 of the 270 that were over 3%. HSE06 was about 2% off, and PBEsol and RPBE 3 to 4% too low. Over both H and heavier atoms, 45 isotope shifts were 4.6% off. Most of the measured lines were read in abstracts, reviews and tables, and no mode in a gap of the host's bands was among them.", "known_error": "In 95 defects in oxides, nitrides and other crystals with wide gaps, a cell of about twice this size changed local modes by 0.5% on average and 2.6% at most, but for one that relaxed otherwise. A 2×2×2 k-mesh changed those of about 120 defects by 0.2% on average and 3% at most. Harder PAW files at 950 eV changed 115 defects' modes by 0.5% on average and 7% at most. Moving every atom changed three defects' by at most 0.2%. A mode near a band's edge can count as local in one cell and not in another, and one can be missed if it's weakly localised, above all in a gap, or if it lies mostly on a displaced neighbour. Under 1,000 cm⁻¹ HSE06's values, which come from its forces, are now and then rough. ", "definitions": "A local mode here lies outside the perfect crystal's phonon bands (over 1% above their top, or in a gap and 2.5% clear of them), and has at least 30% of its kinetic energy on the light atoms and their neighbours. The defect's other atoms may have modes of their own, which are given apart, and only where they were calculated and lie over 2% above the bands. The point group is that of the atoms within about 3 Å of the defect, to 0.05 Å. Modes that it makes degenerate are given as one, at their mean, since the cell's shape and its k-points can split them, and can lower the point group too. Wavenumbers are harmonic unless they're called anharmonic, and are for each element's commonest isotope. Whether a mode shows in infrared absorption or Raman scattering isn't calculated. A light atom's force constants and own wavenumbers are with every other atom held, along its three principal axes, and aren't lines of a spectrum. Its quartiles are those of the wavenumbers among which its kinetic energy along that axis is shared once all atoms move. Inside the host's bands these are rough, since they rest mostly on the perfect crystal's force constants, and are no sharp lines. A small v is a vacancy.", "notes": ["In the run with a net spin of 0 μB the energy stopped changing before the density was self-consistent, so that energy is rough."], "structure_in_r²SCAN": {"shape": "One P lies on a 4-fold site of Si, with 4 C at 1.76 to 1.84 Å. One V lies on a 4-fold site of Si, with 4 C at 2.01 to 2.05 Å. Those two atoms are 3.11 Å apart.", "point_group": "C1", "atoms_Å": {"P#1": "0.000 0.000 0.000", "C#2": "0.098 -1.642 -0.638", "C#3": "1.478 0.881 -0.590", "C#4": "-1.511 0.850 -0.596", "C#5": "-0.025 -0.006 1.838", "V#6": "-1.575 -2.680 -0.057"}, "largest_force_left_eV/Å": 0.006}, "electrons_in_r²SCAN": {"net_spin_μB": 2, "moments_in_the_atoms'_spheres_μB": {"V#6": 1.6}, "least_gap_within_one_spin_at_the_k_point_eV": 1.17, "energies_of_other_net_spins_above_it_unrelaxed_eV": {"0 μB, with every electron paired (opposed spins weren't tried, and may lie lower)": 1.33, "4 μB": 2.78}}, "top_of_the_host's_phonon_bands_in_r²SCAN": "956 cm⁻¹, from the force constants of a perfect cell of 160 sites. Those lack the long-range field of the longest longitudinal optical waves, which may lie higher, or in a gap. Without that field a gap among the optical bands can also close, and a mode in it then isn't listed.", "local_modes": [{"r²SCAN_wavenumber_cm⁻¹": 674, "degeneracy": 1, "lies": "in the gap between the host's phonon bands, from 627 to 740 cm⁻¹", "motion": "It's mostly a motion of other atoms, with under a tenth of its kinetic energy on P#1.", "shares_of_its_kinetic_energy": {"C#2": 0.66, "C#3": 0.04, "V#6": 0.04, "C#4": 0.03}, "moves_for_a_longest_of_1": {"P#1": "0.06 0.06 -0.02", "C#2": "-0.83 -0.38 0.41", "C#3": "0.10 -0.21 -0.11", "C#4": "0.10 0.18 -0.05", "C#5": "0.06 0.13 0.00", "V#6": "0.10 0.07 -0.05"}, "changes_of_bonds_with_those_moves": {"P#1–C#2": 0.21}, "isotopes_in_r²SCAN": [{"change": "¹³C in place of ¹²C at C#2", "wavenumber_cm⁻¹": 656, "shift_cm⁻¹": -18.0}], "by_method_cm⁻¹": {"r²SCAN": 674, "HSE06": 681, "PBEsol": 656, "RPBE": 661}, "methods'_range_as_%_of_their_mean": 3.7}], "light_atoms_in_r²SCAN": [{"atom": "P#1", "neighbours_Å": {"C#2": 1.764, "C#3": 1.819, "C#4": 1.833, "C#5": 1.839}, "principal_axes": [{"axis": "0.02 -0.95 -0.32", "force_constant_eV/Å²": 33.0, "own_wavenumber_cm⁻¹": 539, "quartiles_cm⁻¹": [370, 440, 560]}, {"axis": "-1.00 -0.02 -0.01", "force_constant_eV/Å²": 29.2, "own_wavenumber_cm⁻¹": 507, "quartiles_cm⁻¹": [340, 440, 580]}, {"axis": "0.00 -0.32 0.95", "force_constant_eV/Å²": 28.6, "own_wavenumber_cm⁻¹": 501, "quartiles_cm⁻¹": [340, 420, 560]}]}], "bonds_by_method_Å": {"mean from P#1 to C#2, C#3 and C#4": {"r²SCAN": 1.805, "HSE06": 1.803, "PBEsol": 1.806, "RPBE": 1.808}}, "host_crystal": {"primitive_cell_Å": ["3.0779 0.0000 0.0000", "-1.5390 2.6655 0.0000", "0.0000 0.0000 10.0772"], "supercell_matrices": {"96 sites": [[4, 2, 0], [-2, 2, 0], [1, 2, 1]]}}, "run_times": ["r²SCAN relaxation, force constants and local modes, in VASP, in the small cell (96 atoms): 2,338 s on 16 vCPUs (AMD EPYC).", "HSE06 relaxation and displacements, in VASP, in the small cell (96 atoms): 3,408 s on 32 vCPUs (Intel Xeon).", "PBEsol relaxation and displacements, in VASP, in the small cell (96 atoms): 585 s on 16 vCPUs (AMD EPYC).", "RPBE relaxation and displacements, in VASP, in the small cell (96 atoms): 653 s on 16 vCPUs (AMD EPYC).", "r²SCAN single point at another spin, in VASP, in the small cell, 2 runs (96 atoms): 112 to 465 s each on 16 vCPUs (AMD EPYC, Intel Xeon)."]}